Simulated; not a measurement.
{"formula": "SrRh2(P2O7)2", "space_group": "P-1", "property": "lattice thermal conductivity", "of": {"temperature_K": 300}, "method": {"name": "the phonons' Boltzmann equation with three-phonon, four-phonon and isotope scattering, and wave-like tunnelling between branches, on forces from r²SCAN", "program": "The DFT code, phono3py 4.13 and FourPhonon 1.3, with our own scripts for the force constants", "known_error": "In our test of r²SCAN near 300 K on 44 crystals that are bonded in three dimensions, it lay typically 13% above single crystals' measured values and 50% above polycrystals', and one in ten was off by a factor of 2."}, "notes": ["The crystal is taken as perfectly ordered, and any mixing of its elements on one kind of site, as in a solid solution, would usually lower the conductivity, and greatly if their masses differ widely.", "The conductivity is a mean over directions, for the perfect lattice as it is at 0 K, whether or not that survives to this temperature.", "The force constants were fitted to the forces in 142 randomly displaced supercells, with Born charges found by perturbation theory with r²SCAN.", "The strongest bonds set the cubic forces' share, which says little of a loosely held atom.", "The carriers' medians are weighted by the heat that each mode carries, and that of the free path needn't be the product of the other two. These medians follow whichever modes still carry the heat, so more scattering can raise them.", "Branches are counted from the lowest at each wavevector.", "The phonons' mesh has 315 wavevectors, and a listed mode's share of the heat is that of all its equivalent wavevectors together. The modes nearest Γ also stand for the longer waves that the mesh misses, so their shares, and those of the lowest frequencies, depend on the mesh. The four-phonon rates are sampled at random, so the lifetime and share of a mode that is scattered mostly that way can be far off.", "Tunnelling between branches is in the conductivity, and is left out of the shares of the heat and of the medians.", "Wavevectors q are in the reciprocal axes of the conventional cell.", "The remaining notes are on the crystal's structure and ground state.", "In our tests on compounds of Rh, Ir, Pd, Pt or Au with oxygen or a halogen, the gap in r²SCAN was typically 30 to 50% narrower than HSE06's, which may itself be too wide."], "structure": {"cell": {"a": 4.785, "b": 7.136, "c": 7.758, "alpha": 91.18, "beta": 91.66, "gamma": 107.78}, "sites": [["Sr", "1a", 0, 0, 0], ["Rh", "1b", 0, 0, 0.5], ["Rh", "1e", 0.5, 0.5, 0], ["P", "2i", 0.0507, 0.6309, 0.7617], ["P", "2i", 0.3784, 0.7593, 0.3073], ["O", "2i", 0.0892, 0.3522, 0.0646], ["O", "2i", 0.1043, 0.8272, 0.677], ["O", "2i", 0.1759, 0.8901, 0.2968], ["O", "2i", 0.1789, 0.5404, 0.3488], ["O", "2i", 0.3377, 0.5852, 0.7839], ["O", "2i", 0.3969, 0.1974, 0.5471], ["O", "2i", 0.4986, 0.758, 0.124]], "relaxed_in": "r²SCAN", "starting_structure": "a guess, made by putting other elements into another crystal's structure, and relaxing or resizing it with learned potentials"}, "values": {"conductivity_W_per_m_K": 3.2, "conductivity_by_axis_W_per_m_K": {"a": 3.2, "b": 3.9, "c": 3.0}, "principal_conductivities_W_per_m_K": [2.5, 3.1, 4.1], "isotopically_pure_conductivity_W_per_m_K": 3.2, "conductivity_in_100_nm_grains_W_per_m_K": 2.5, "conductivity_by_axis_within_one_100_nm_grain_W_per_m_K": {"a": 2.6, "b": 2.8, "c": 2.2}, "frequency_below_which_heat_is_carried_in_100_nm_grains_cm-1": {"50%": 81, "90%": 274}, "percent_of_heat_by_the_lowest_three_branches_in_100_nm_grains": 49, "lattice_thermal_diffusivity_mm2_per_s": 1.5, "isochoric_heat_capacity_MJ_per_m3_K": 2.21, "heat_carriers": {"median_free_path_nm": 25, "median_speed_km_per_s": 3.1, "median_lifetime_ps": 6.3, "percent_of_heat_capacity_that_carries_half_the_heat": 0.66}, "frequency_below_which_heat_is_carried_cm-1": {"50%": 58, "90%": 236}, "percent_of_heat_by_frequency_cm-1": {"0 to 50": 42, "50 to 100": 25, "100 to 150": 11, "150 to 200": 6, "200 to 250": 6, "250 to 300": 3, "300 to 350": 2, "over 350": 5}, "percent_of_heat_by_branch": {"1": 20, "2": 22, "3": 19, "4": 5, "5": 5, "6": 3, "7 to 63": 27}, "modes_that_carry_the_most_heat": [{"branch": 3, "at": "q = (0, 1/7, 0)", "equivalent_wavevectors": 2, "frequency_cm-1": 47, "speed_km_per_s": 6.8, "lifetime_ps": 26, "percent_of_heat": 6.6}, {"branch": 1, "at": "q = (1/9, −1/7, 0)", "equivalent_wavevectors": 2, "frequency_cm-1": 29, "speed_km_per_s": 3.7, "lifetime_ps": 53, "percent_of_heat": 4.7}, {"branch": 3, "at": "q = (0, 0, 1/5)", "equivalent_wavevectors": 2, "frequency_cm-1": 47, "speed_km_per_s": 5.3, "lifetime_ps": 18, "percent_of_heat": 3.8}, {"branch": 3, "at": "q = (1/9, 0, 0)", "equivalent_wavevectors": 2, "frequency_cm-1": 42, "speed_km_per_s": 5.4, "lifetime_ps": 16, "percent_of_heat": 3.0}, {"branch": 2, "at": "q = (0, 1/7, 0)", "equivalent_wavevectors": 2, "frequency_cm-1": 29, "speed_km_per_s": 4.3, "lifetime_ps": 21, "percent_of_heat": 2.1}, {"branch": 2, "at": "q = (0, 0, 1/5)", "equivalent_wavevectors": 2, "frequency_cm-1": 39, "speed_km_per_s": 4.0, "lifetime_ps": 16, "percent_of_heat": 2.0}, {"branch": 2, "at": "q = (1/9, 0, −1/5)", "equivalent_wavevectors": 2, "frequency_cm-1": 45, "speed_km_per_s": 4.0, "lifetime_ps": 19, "percent_of_heat": 1.8}, {"branch": 2, "at": "q = (1/9, −1/7, 0)", "equivalent_wavevectors": 2, "frequency_cm-1": 39, "speed_km_per_s": 3.9, "lifetime_ps": 18, "percent_of_heat": 1.7}], "heat_capacity_weighted_anharmonic_linewidth_percent_of_frequency": 2.1, "cubic_forces_at_classical_thermal_displacements_percent_of_harmonic": 13, "four_phonon_percent_of_heat_carrying_phonons_scattering": 18, "tunnelling_percent_of_conductivity": 12}, "ground_state": {"method": "r²SCAN", "program": "dft", "energy_above_hull_meV_per_atom": 0, "magnetic_order": "none"}, "notes_on_the_results": {"notes": ["The direction of the lowest principal value lies 42° from the normal to b and c.", "The conductivity would be 24% higher without four-phonon scattering, and unchanged in the relaxation-time approximation.", "Our own correction for the longest sound waves, which phono3py's mesh samples poorly, gives 15% of the conductivity.", "The grains' walls are taken to scatter every phonon. The conductivity in grains includes 0.39 W/(m K) of tunnelling, which was calculated again with the walls' scattering added to the modes' widths. The values by axis within one grain include tunnelling.", "Tunnelling isn't calculated again for the mean values without four-phonon scattering and with one isotope of each element, but is held at 0.38 W/(m K).", "By the fitted force constants, the lowest optical mode at Γ is 61 cm⁻¹, moving the atoms mostly along a, with 84% of its kinetic energy on Sr; and the lowest mode of the waves that double the cell, at q = (0, 1/2, 0), is 38 cm⁻¹, with 69% of its kinetic energy on Sr and 19% on O. Under 40 cm⁻¹ the fit can be off by tens of cm⁻¹, and can hide a weak instability. A mode can be low because its atoms are heavy, so these shares needn't show which atom is held most loosely.", "A separate calculation of its harmonic spectrum, by frozen waves, found no imaginary mode at its own wavevectors."]}, "run_times": {"this_property": ["Drawing of randomly displaced supercells: 3 s on 4 vCPUs (AMD EPYC).", "r²SCAN single point, 146 runs: from 6 s (63 atoms, 2×2×2 k-mesh) to 62 s (105 atoms, 18 k-points) on 16 vCPUs, summing to 41 min.", "r²SCAN DFPT permittivity and Born charges with their ground state (21 atoms, 60 k-points, further k-points of its own for the field's response): 60 s on 16 vCPUs (Intel Xeon).", "phono3py and FourPhonon, phonon Boltzmann transport with three-phonon scattering and randomly sampled four-phonon processes, after a fit of force constants to given forces (21 atoms, 315 three-phonon q-points): 22 min on 16 vCPUs (AMD EPYC).", "Together these used 17 vCPU-hours."]}}